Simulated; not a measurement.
{"formula": "NiZr3S6", "space_group": "P-31c", "property": "altermagnetism and spin splitting", "method": {"name": "r²SCAN", "program": "dft", "known_error": "Its classing of a given order agreed with a second analysis for all 137 antiferromagnets in our tests, so it is as sure as the calculated order and structure."}, "notes": ["The remaining notes are on the crystal's structure and ground state.", "Without a U, r²SCAN can turn an insulating sulfide or selenide with moments into a metal, as r²SCAN did GaV₄S₈ in our tests, though most such metals had no gap in HSE06 either.", "r²SCAN can give a metal moments that are too large, or that the real one lacks, and can choose the wrong order."], "values": {"is_altermagnet": false, "largest_spin_moment_within_a_sphere_μB": 0.86}, "structure": {"cell": {"a": 6.252, "c": 11.643}, "sites": [["Ni", "2c", "1/3", "2/3", 0.25], ["Zr", "2b", 0, 0, 0], ["Zr", "4f", "1/3", "2/3", 0.5109], ["S", "12i", 0.014, 0.3422, 0.1299]], "relaxed_in": "r²SCAN", "starting_structure": "a guess, made by putting other elements into another crystal's structure, and relaxing or resizing it with learned potentials"}, "ground_state": {"method": "r²SCAN", "program": "dft", "energy_above_hull_meV_per_atom": 61, "magnetic_order": "antiferromagnetic"}, "notes_on_the_results": {"notes": ["In the calculated order, spins are opposed in 2/3 of the Ni–Ni pairs at 6.25 Å and in 2/3 at 6.85 Å. The real crystal's pattern can be another.", "It isn't an altermagnet, since a translation takes one spin's atoms to the other's, which makes the two spins' bands the same at every k-point. None of the orders that were searched is one."]}}